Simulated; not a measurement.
{"formula": "Sr2SnO(PO4)2", "space_group": "C2/c", "property": "effective masses", "method": {"name": "r²SCAN without spin–orbit coupling or phonons, as the bare bands' conductivity masses, averaged over each edge's carriers at 300 K", "program": "The DFT code and BoltzTraP2 26.3.1", "known_error": "We have no test on bands as narrow as its holes', whose masses depend strongly on the functional, and whose real carriers often hop as small polarons, while in our tests the electrons' masses of 12 semiconductors were 8% off HSE06's."}, "notes": ["A carrier's mass is the harmonic mean over directions.", "The distance to the next band is the least at one k-point, among the states within 0.1 eV of the edge.", "Values are capped at 50 mₑ. A heavier mass is only rough, and the interpolation's noise can make it far too light.", "Coordinates of k are in the reciprocal axes of the conventional cell.", "The remaining notes are on the crystal's structure and ground state.", "The gap in r²SCAN is typically 20 to 30% too narrow, by our tests."], "values": {"electron_mass_mₑ": 0.7, "electron_masses_by_direction_mₑ": {"at 9° from [101]": 0.58, "at 4° from [10−1]": 0.69, "along b": 0.91}, "electron_density_of_states_mass_mₑ": 0.68, "effective_density_of_conduction_states_at_300_K_per_cm3": 1.4e+19, "conduction_bottom_at": "Γ", "distance_to_the_next_conduction_band_eV": 2.27, "hole_mass_mₑ": 6.7, "hole_masses_by_direction_mₑ": {"at 8° from [10−1]": 3.4, "at 4° from [101]": 7.4, "along b": "over 50"}, "hole_density_of_states_mass_mₑ": 7.5, "effective_density_of_valence_states_at_300_K_per_cm3": 5.2e+20, "valence_top_at": "zone-boundary point k = (0, 1, 0)", "distance_to_the_next_valence_band_eV": 0.0}, "structure": {"cell": {"a": 7.436, "b": 16.054, "c": 6.966, "beta": 121.38}, "sites": [["Sr", "4e", 0, 0.1251, 0.25], ["Sr", "4e", 0, 0.5398, 0.25], ["Sn", "4c", 0.25, 0.25, 0], ["P", "4e", 0, 0.337, 0.25], ["P", "4e", 0, 0.926, 0.25], ["O", "4e", 0, 0.6973, 0.25], ["O", "8f", 0.1091, 0.1324, 0.9617], ["O", "8f", 0.1113, 0.3923, 0.4586], ["O", "8f", 0.1574, 0.2765, 0.2347], ["O", "8f", 0.1688, 0.0212, 0.7497]], "relaxed_in": "r²SCAN", "starting_structure": "a guess, made by putting other elements into another crystal's structure, and relaxing or resizing it with learned potentials"}, "ground_state": {"method": "r²SCAN", "program": "dft", "energy_above_hull_meV_per_atom": 0, "magnetic_order": "none"}, "notes_on_the_results": {"notes": ["Holes, whose edge lies at the zone-boundary point k = (0, 1, 0): 3.37 mₑ at 8° from [10−1], 7.36 at 4° from [101] and 61 along b, with a harmonic mean of 6.68. Their density-of-states mass, with all bands and valleys, is 7.50 mₑ. At the edge's own wavevector, the next band lies 0.05 eV lower. Among the states within 0.1 eV of the edge, that vertical distance falls to zero."]}, "run_times": {"this_property": ["r²SCAN single point with band energies, 5 runs (28 atoms, 36 k-points): from 9 s (bands at 56 k-points) to 69 s (bands at 278 k-points) on 16 vCPUs (AMD EPYC), summing to 2.7 min.", "BoltzTraP2, band interpolation and Boltzmann transport (28 atoms, 9 bands, 476 irreducible k-points): 6 s on 4 vCPUs (Intel Xeon).", "Together these used 43 vCPU-minutes."]}}